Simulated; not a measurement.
{"formula": "RaTi(AsO4)2", "space_group": "C2/m", "property": "orbital make-up of the electronic states", "method": {"name": "r²SCAN, with Löwdin's projections of the states", "program": "our DFT code", "known_error": "In our tests on 61 crystals, our DFT code and VASP agreed within 0.05 eV on a centre and 1 point on a share nine times in ten, but another choice of orbitals often changes a share by 10 to 60% of itself, and typically moves a centre by 0.1 eV, or by 0.3 for an early metal's d and 0.7 for a metal's p."}, "notes": ["Our DFT code projects the states on free atoms' orbitals, made orthogonal by Löwdin's method, and our own script averages over energy, so counts and shares are approximate.", "A shell's centre is the mean energy of the middle 80% of its filled states, over all its element's atoms, and its marks are the means around their 10% and 90% points. Its count includes its share of the bonds, so a formally empty shell has one too.", "What a shell has below the lowest energy that is counted, as in the 2s bands of N, O and F, is left out, so its count can be short.", "Energies are from the valence-band top, and states are counted down to −12 eV, or −17 for As 4s. A shell may have gaps between its marks, so its centre is a mean and needn't be a level. Weight in a distant band can pull a mark far out, and the centre too.", "The shares of the highest filled and the lowest empty state are means over any states that are degenerate with them. Those within 0.3 eV can differ, since a flatter band nearby can outweigh that state.", "The rest of the states lies in shells that aren't named, such as most elements' outer s, or in no orbital, as between the atoms. Most metals' empty p shells aren't projected on, so their neighbours' counts and shares take in part of that weight.", "The empty d shell of Ra is projected on for the shares, and not for the counts.", "The d shell of Ra is wide enough to take in part of the neighbours' states, so its weight in the filled states can be too high.", "The values leave out spin–orbit coupling.", "The remaining notes are on the crystal's structure and ground state.", "Nearly all the compounds of Ra from which the hull is built are copies of like elements' compounds, so a missing competing phase is likelier than usual.", "In a wide-gap oxide of Ti, V, Nb, Ta, Mo or W, the gap in r²SCAN is typically 0 to 15% below the measured edge of absorption, by our tests."], "values": {"filled_shells": {"Ti 3d": {"electrons_per_atom": 1.9, "centre_eV": -3.32, "lower_mark_eV": -6.4, "upper_mark_eV": -1.2}, "As 4s": {"electrons_per_atom": 0.5, "centre_eV": -8.12, "lower_mark_eV": -8.7, "upper_mark_eV": -6.9}, "As 4p": {"electrons_per_atom": 1.1, "centre_eV": -4.42, "lower_mark_eV": -5.4, "upper_mark_eV": -2.2}, "O 2p": {"electrons_per_atom": 5.0, "centre_eV": -2.1, "lower_mark_eV": -5.6, "upper_mark_eV": -0.4}}, "shares_within_0.3_eV_of_the_valence_band_top_percent": {"O 2p": 97, "the rest": 2}, "shares_within_0.3_eV_of_the_conduction_band_bottom_percent": {"Ti 3d": 79, "O 2p": 9, "As 4s": 6, "As 4p": 2, "the rest": 4}, "shares_of_the_highest_filled_state_percent": {"O 2p": 99, "the rest": 1}, "shares_of_the_lowest_empty_state_percent": {"Ti 3d": 77, "As 4s": 9, "O 2p": 8, "As 4p": 1, "the rest": 6}}, "structure": {"cell": {"a": 8.46, "b": 5.445, "c": 8.013, "beta": 94.66}, "sites": [["Ra", "2a", 0, 0, 0], ["Ti", "2c", 0, 0, 0.5], ["As", "4i", 0.3699, 0, 0.7], ["O", "4i", 0.2239, 0, 0.5448], ["O", "4i", 0.3151, 0, 0.8946], ["O", "8j", 0.0148, 0.2483, 0.3228]], "relaxed_in": "r²SCAN", "starting_structure": "a guess, made by putting other elements into another crystal's structure, with its cell estimated from like compounds, by learned potentials and a fit to DFT's volumes"}, "ground_state": {"method": "r²SCAN", "program": "our DFT code", "energy_above_hull_meV_per_atom": 0, "magnetic_order": "none"}, "run_times": {"this_property": ["Our DFT code, r²SCAN single point with density of states, 2 runs (12 atoms, 144 k-points, 1,008-point k-mesh for the density of states): 43 to 46 s each on 16 vCPUs (Intel Xeon).", "Of these, the runs added for the analysis of the shells (methods run: r²SCAN) used 11 vCPU-minutes.", "Of these, the runs added for the analysis of the band edges (methods run: r²SCAN) used 12 vCPU-minutes.", "A calculation may also rest on runs that weren't added for it."]}}